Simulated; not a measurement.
{"series": "Core-level shifts of the host's atoms around a guest on a site of Al next to Si on a site of Al in rhombohedral LaAlO₃", "what_changes": "the guest and the charge, and with them at times the shape or the kind of site", "about": "These values are gathered from the members' own records, and the series may have further members that aren't given here. A pair of members is compared in the methods that have both. The methods disagree on it if two put it in opposite orders, each by more than any stated margin, and it's otherwise too close to tell if one is within that margin. Signs are counted likewise. A percentage is null where the mean size is within the margin. Agreement between methods doesn't show that they're right.", "quantities": [{"quantity": "the O 1s shift of any O that is bonded to H, or else of the defect's own O, or else of the one whose bonds it changes most, or if our count of bonds finds none, of the one within 5.5 Å that has the largest initial-state shift, against its own site in the perfect crystal (or, if it's on none, the mean of the sites), in eV", "methods_and_checks": ["Each is a ΔSCF shift in VASP, with a whole core hole, on r²SCAN's structure in a cell of 160 sites, and is positive for a higher binding energy. A small v is a vacancy. This method missed its lab check: r²SCAN's shifts of hosts' atoms were a mean 56% off those measured for the same bonds at surfaces, at interfaces and in films, mostly too large at charged defects and too small at neutral ones, and its shifts of guests were 89% off. That of Si–H in silicon had the wrong sign, and no metal's line was checked."], "members": [{"member": "Hf_Al–Si_Al(+2)", "note": "The O is on or near a site of its own, 1.8 Å from the nearest part of the defect, and has 1 Si at 1.78 Å, 1 Hf at 2.06 Å and 4 La at 2.60 to 2.97 Å.", "r²SCAN": 0.97, "HSE06": 1.0, "PBEsol": 0.91}, {"member": "Mg_Al–Si_Al(0)", "note": "The O is on or near a site of its own, 1.7 Å from the nearest part of the defect, and has 1 Si at 1.75 Å, 1 Mg at 2.06 Å and 4 La at 2.53 to 2.86 Å. Another O's initial-state shift in r²SCAN is the other way, -0.38 eV against this one's +0.13.", "r²SCAN": 0.18, "HSE06": 0.18, "PBEsol": 0.17}], "agreement": {"margin": 0.1, "all methods": {"on_each_member's_sign": {"agree": 2, "disagree": 0}, "on_each_pair's_order": {"agree": 1, "disagree": 0}}, "HSE06 against r²SCAN": {"on_each_member's_sign": {"agree": 2, "disagree": 0}, "on_each_pair's_order": {"agree": 1, "disagree": 0}, "mean_difference": 0.015, "mean_absolute_difference_as_percent_of_the_mean_size": 2.6, "mean_absolute_difference_in_changes_between_members_as_percent_of_their_mean_size": 3.8}, "PBEsol against r²SCAN": {"on_each_member's_sign": {"agree": 2, "disagree": 0}, "on_each_pair's_order": {"agree": 1, "disagree": 0}, "mean_difference": -0.035, "mean_absolute_difference_as_percent_of_the_mean_size": 6.1, "mean_absolute_difference_in_changes_between_members_as_percent_of_their_mean_size": 6.3}}}]}